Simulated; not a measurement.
{"title": "A molecule breaks one of a surface atom's bonds (the etchant: HCl; the proton's relay: none; the surface: amorphous Si₃N₄ with 4.3 F and 4.3 NH per nm²; the site: 2; the bond: to *N (a back bond); the atom's end groups: F₂; the atom's bonds to the solid: 2; the earlier steps: 1 × HF)", "sort": "a molecule breaks one of a surface atom's bonds", "series": [{"series": "A molecule breaks one of a surface atom's bonds (the proton's relay: none; the surface: amorphous Si₃N₄ with 4.3 F and 4.3 NH per nm²; the site: 2; the bond: to *N (a back bond); the atom's end groups: F₂; the atom's bonds to the solid: 2; the earlier steps: 1 × HF)", "what_changes": "the etchant", "here": "HCl"}, {"series": "A molecule breaks one of a surface atom's bonds (the etchant: HCl; the proton's relay: none; the atom's end groups: F₂; the atom's bonds to the solid: 2; the earlier steps: 1 × HF; the kind of bond: one to the solid)", "what_changes": "the surface and its site, and where an atom has unlike bonds the one that breaks", "here": "amorphous Si₃N₄ with 4.3 F and 4.3 NH per nm²; site 2; (*N)₂SiF₂; bond to *N (a back bond)"}, {"series": "A molecule breaks one of a surface atom's bonds (the etchant: HCl; the proton's relay: none; the surface: amorphous Si₃N₄ with 4.3 F and 4.3 NH per nm²; the site: 2; the atom's end groups at first: F; the kind of bond: one to the solid; the earlier steps' gas: HF)", "what_changes": "the number of earlier steps on that atom, and where an atom has unlike bonds the one that breaks", "here": "1, (*N)₂SiF₂, bond to *N (a back bond)"}], "method": "The structures were to be converged with r²SCAN+rVV10 on a slab, in VASP 6.6.1, after any search for them with a learned potential.", "no_result": "The potential found no product of an earlier step that holds together. ", "run_times": ["search for the lowest product with the learned potential PET-MAD and D3(BJ), 2 runs (97 atoms): 354 to 442 s each on 16 vCPUs (AMD EPYC, Intel Xeon)."]}